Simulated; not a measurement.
{"film": "amorphous Ga–Zn oxide (Ga:Zn = 5:1)", "defect": "one H in an oxygen vacancy", "series": "Single H atoms in oxygen vacancies in amorphous Ga–Zn oxide (Ga:Zn = 5:1), from site to site", "method": "Plane-wave PAW DFT in our DFT code, at the one k-point (¼, ¼, ¼) and at the film's own fixed lattice. r²SCAN found the structures, with the middle of a smooth cutoff at 330 eV in the searches and then at 540 eV. HSE06, DD-PBE0 and HISS are single points at those structures, at 510 eV. DD-PBE0 has 1/ε∞ = 0.309 of exact exchange, by the film's calculated ε∞, and HISS is a double range-separated hybrid. An even number of electrons was relaxed without spin, and then tested for a lower magnetic state in r²SCAN, but in the hybrids only at saddles with a narrow gap. \"HSE06, relaxed\" is no single point, but has each structure converged again in HSE06. At each charge DFT relaxed starting structures about the site, and for a full shell that stayed there a learned potential proposed more. The lowest form at the site was taken, which needn't be the lowest in the cell. Where hops were searched, it then settled, step by step, into any lower minimum that it reaches with its electrons kept, either over less than 0.2 eV or, if that minimum is no hop away, by a way no higher than its lowest hop. Values are for the settled form unless they say otherwise. Only forms with the H on metal were searched, and a hydroxyl beside trapped electrons may lie lower. Further electrons count as the defect's if a metal within 4.2 Å of the H has a good share of them, so their trap may be a new bond beside it. Some starts at −1 moved metals or an O by 1 to 3 Å to make room for one, and how fast such a form arises is unknown. The learned potential followed up only the first round of those starts, and only where that gave a new or lower form. A hop moves an O or H by over 1.5 Å to another site, or changes what an H is bonded to. It keeps any trapped electrons at every minimum and saddle on its way, and in r²SCAN has a barrier back of at least 0.15 eV. Its barrier is r²SCAN's highest saddle over the start, with no zero-point energy or correction for images. Where it has several, those within 0.1 eV of that one were tested too, and some lower ones, as where its prefactor is large. Its rate adds the waiting time over any of them that lengthens the wait by a quarter or more in some method. An untested one may still be the slowest. A rate is along that one way, and counts no time in any minimum but the start. A hop's end may fall further. A single hop may be undone, so these aren't the activation energies of diffusion. Climbing-image nudged elastic bands (NEBs) ran towards the likeliest neighbouring minima. A saddle was sought at each hump, and any that converged was relaxed down both sides, until saddles, or NEBs with no hump, joined the two ends, or a few rounds had run. The lowest hops found are given, with each sort of end in turn. Rates are from harmonic transition-state theory with quantum modes and no thermal expansion, times Skodje and Truhlar's tunnelling factor for a parabolic barrier. A prefactor is one saddle's rate divided by exp(−barrier/kT), so it includes the zero-point energy, which the barrier leaves out. Every method's rate has r²SCAN's prefactor, in which any other mode within 15 cm⁻¹ of zero counts as 15. The modes are the whole cell's, at the lower cutoff. Structures and charges are r²SCAN's. In, Ga and Zn count as bonded to O within 2.65, 2.35 and 2.5 Å, and to H within 2.45, 2.2 and 2.25. A bond to O is broken or made if it passes that by 0.15 Å on both sides. Coordinates are in Å from the O, the vacant site, the H or the middle of two H.", "film's_making": "The film is modelled by 8 cubic, periodic and stoichiometric cells of 174 atoms, with no surface and no hydrogen of their own. A learned potential cooled each from a melt, at 10 K/ps from 1,900 to 700 K, at no pressure. r²SCAN relaxed the cells to zero pressure, though a cube keeps a shear stress of about 1 GPa, and aged them: it put a vacancy (neutral, and +2) or a proton at each O, or a hydride beside each metal atom, relaxed, undid that and relaxed again, and kept any form that was over 0.04 eV lower with no O–O or metal–metal bond. A wider search can still find lower ones. A sputtered or ALD film isn't made so, and its structure may differ.", "known_errors": "At 34 sites r²SCAN's search was repeated with twice the effort and another seed. Of their 50 lowest barriers, 37 stayed within 0.05 eV. The rest moved by a median of 24%, and three several-fold, mostly as the defect began in another form. At the full cutoff and with opposite finite differences, 12 hops' r²SCAN prefactors moved by 0.08 of a decade (root mean square; 20%), but the harmonic approximation itself wasn't tested. Converged again in cells eight times as large, in r²SCAN at the lower cutoff, 61 barriers moved by 0.10 eV (root mean square; 12% of their mean), and most where the defect rearranges the film widely. Nine more had saddles whose filled level lay over r²SCAN's conduction edge or within 0.3 eV of it, and at least four of those ionised. Even with their electrons kept at the defect, the nine fell by 25% on average (17% in HSE06 at those structures), and two by over 75%. At the same structures, 31 r²SCAN barriers differed in VASP by 0.05 eV (root mean square; 6%). Against the RPA at the same structures, 36 barriers of defects with H were on average 12% lower in r²SCAN, and 7 to 8% in HSE06 and DD-PBE0, while HISS's scattered by 12%. For 24 of bare vacancies, the root mean square difference was 5% in HSE06 and DD-PBE0, 10% in r²SCAN and 14% in HISS.", "lab_check": "We found no measured barrier or rate that is known to be this defect's, so these values are unchecked. Models of films' anneals and transistors' drift that were built on like calculations have missed their tests against measurements.", "cell": {"atoms": "Ga60 Zn12 O102", "side_Å": 12.8, "film's_density_g/cm³": 5.2}, "site": "cell 8, site 133 (Ga3), an O that was chosen at random, apart from its cell's others", "charges": [{"charge": "+1", "start": {"vacant_O_site_in_the_perfect_film,_which_isn't_the_chosen_one": {"its_metals_(and_how_many_O_each_has)": "Ga at 1.87 Å (4 O), Ga at 1.95 Å (5 O), Ga at 2.02 Å (5 O)", "Bader_charge_e": -1.32, "electron's_potential_energy_over_the_mean_at_O_eV": -0.04}, "hydrogen_is": "H on metal", "hydrogen": [{"nearest_O_Å": 2.363, "its_metals": "Ga at 1.56 Å (3 O)", "Bader_charge_e": -0.41}]}, "search": "97 relaxations at neighbouring places, 50 NEBs and 53 saddles", "ionising": "It can give electrons to the conduction band, as it becomes a hydroxyl. In r²SCAN the lowest such way found has its top 1.51 eV over the start. That is only an upper bound, and has no rate, since the band lies well over its true edge at this k-point.", "hops": [{"hop": "H moves among the metals", "saddles_on_the_way": 2, "H_moves_Å": [3.24], "film's_change": {"furthest_move": "Ga by 1.56 Å", "move_over_0.5_Å": "1 Ga and 5 O", "bonds_broken": "4 Ga–O and 2 Zn–O", "bonds_made": "5 Ga–O and 1 Zn–O"}, "saddle": {"its_unstable_mode_moves_most": "H", "hydrogen": [{"nearest_O_Å": 2.239, "Bader_charge_e": -0.4}], "atoms_within_3.5_Å_of_the_moving_H_xyz": "H 0.00 0.00 0.00; Ga 1.27 0.34 -0.81; Ga -2.05 0.51 -0.23; O -0.94 1.88 -0.77; O -1.76 -0.67 1.31; O -1.68 -1.30 -1.19; O 1.35 -1.50 -1.39; O 2.19 0.88 0.70; Ga -0.78 -0.22 2.75; Ga -1.63 -2.33 0.39; Ga -0.28 -1.88 -2.33; Ga 1.72 -2.62 0.15; Ga 1.63 2.50 1.28; O -0.04 -3.21 0.64; O 2.35 -1.67 1.66; O 2.44 1.17 -1.99; O 0.44 1.02 3.19; O -2.74 1.87 1.12", "imaginary_wavenumber_cm⁻¹": 171}, "end": {"hydrogen_is": "H on metal", "hydrogen": [{"nearest_O_Å": 2.258, "its_metals": "Ga at 1.54 Å (3 O)", "Bader_charge_e": -0.43}]}, "end_over_the_start_eV": {"r²SCAN": 0.01, "HSE06": -0.04, "DD-PBE0": -0.05, "HISS": -0.07, "HSE06, relaxed": -0.04}, "barrier's_range_across_methods": {"eV": 0.03, "percent_of_their_mean": 2}, "repeats": [{"method": "Exact exchange with RPA correlation in our DFT code, on r²SCAN's orbitals, with a screening cutoff of 200 eV and at the same k-point and structures. The program warns of so coarse a mesh, but in one InGaZnO₄ cell a 2×2×2 one moved a level and two barriers by under 0.01 eV (about 1% of a barrier).", "barrier_eV": 1.58}], "zero-point_change_eV": 0.03, "rates": {"100 °C": {"prefactor_THz": 1.3, "log10_of_the_rate_per_second": {"r²SCAN": -9.1, "HSE06": -8.8, "DD-PBE0": -8.7, "HISS": -9.1, "HSE06, relaxed": -8.8}, "range_in_decades": 0.4, "H's_rate_over_D's": 0.9}, "250 °C": {"prefactor_THz": 1.7, "log10_of_the_rate_per_second": {"r²SCAN": -2.9, "HSE06": -2.7, "DD-PBE0": -2.6, "HISS": -2.9, "HSE06, relaxed": -2.7}, "range_in_decades": 0.3, "H's_rate_over_D's": 1.0}, "400 °C": {"prefactor_THz": 1.9, "log10_of_the_rate_per_second": {"r²SCAN": 0.5, "HSE06": 0.7, "DD-PBE0": 0.7, "HISS": 0.5, "HSE06, relaxed": 0.7}, "range_in_decades": 0.2, "H's_rate_over_D's": 1.0}}}, {"hop": "from H on metal to a hydroxyl", "saddles_on_the_way": 1, "H_moves_Å": [2.03], "film's_change": {"furthest_move": "O by 0.59 Å", "move_over_0.5_Å": "2 O", "bonds_broken": "1 Ga–O and 1 Zn–O", "bonds_made": "1 Ga–O and 1 Zn–O"}, "saddle": {"its_unstable_mode_moves_most": "H", "hydrogen": [{"nearest_O_Å": 1.347, "next_O_Å": 2.29, "between_those_O_Å": 2.72, "nearest_O's_metals": "Ga at 1.87 Å (4 O), Ga at 1.99 Å (5 O), Ga at 2.25 Å (5 O)", "its_metals": "Ga at 1.88 Å (3 O)", "Bader_charge_e": 0.15}], "atoms_within_3.5_Å_of_the_moving_H_xyz": "H 0.00 0.00 0.00; O 0.53 0.25 -1.22; Ga 0.43 -0.62 1.73; O 2.04 0.05 1.03; Ga 0.27 -1.39 -2.08; O -0.26 2.67 0.01; Ga 2.47 0.57 -0.97; Ga -1.36 1.94 1.37; O -0.87 -2.40 -1.04; Ga -0.58 2.14 -1.75; O 0.48 -2.58 1.79; O 0.75 2.00 2.57; Ga -0.96 -3.14 0.68; O -1.85 0.66 2.76; O 2.64 2.24 -0.18; Ga 2.37 1.96 1.65; O -2.07 1.39 -2.45", "imaginary_wavenumber_cm⁻¹": 1367}, "end": {"hydrogen_is": "a hydroxyl", "hydrogen": [{"nearest_O_Å": 0.977, "next_O_Å": 1.99, "between_those_O_Å": 2.69, "nearest_O's_metals": "Ga at 1.90 Å (4 O), Ga at 1.96 Å (4 O)", "Bader_charge_e": 0.61}], "trapped_electrons": {"of_the_highest_filled_level": "Ga with 3 O has 26% (and gains 0.81 e), Ga with 4 O has 15% (and gains 0.41 e)", "closest_of_those_metals": "Ga–Ga at 2.61 Å, against 3.29 in the perfect film"}}, "end_over_the_start_eV": {"r²SCAN": 0.93, "HSE06": 0.87, "DD-PBE0": 0.88, "HISS": 0.96, "HSE06, relaxed": 0.87}, "barrier_eV": {"r²SCAN": 1.72, "HSE06": 1.77, "DD-PBE0": 1.84, "HISS": 2.02, "HSE06, relaxed": 1.77}, "barrier's_range_across_methods": {"eV": 0.3, "percent_of_their_mean": 17}, "zero-point_change_eV": -0.08, "rates": {"100 °C": {"prefactor_THz": 510.0, "log10_of_the_rate_per_second": {"r²SCAN": -8.5, "HSE06": -9.1, "DD-PBE0": -10.1, "HISS": -12.5, "HSE06, relaxed": -9.2}, "range_in_decades": 4.1, "H's_rate_over_D's": 5.3}, "250 °C": {"prefactor_THz": 120.0, "log10_of_the_rate_per_second": {"r²SCAN": -2.4, "HSE06": -2.9, "DD-PBE0": -3.6, "HISS": -5.4, "HSE06, relaxed": -3.0}, "range_in_decades": 2.9, "H's_rate_over_D's": 2.4}, "400 °C": {"prefactor_THz": 72.0, "log10_of_the_rate_per_second": {"r²SCAN": 1.0, "HSE06": 0.6, "DD-PBE0": 0.1, "HISS": -1.2, "HSE06, relaxed": 0.6}, "range_in_decades": 2.3, "H's_rate_over_D's": 1.9}}}, {"hop": "from H on metal to a hydroxyl", "saddles_on_the_way": 1, "H_moves_Å": [2.33], "film's_change": {"furthest_move": "O by 0.58 Å", "move_over_0.5_Å": "2 O", "bonds_broken": "1 Zn–O", "bonds_made": "1 Ga–O and 1 Zn–O"}, "saddle": {"its_unstable_mode_moves_most": "H", "hydrogen": [{"nearest_O_Å": 1.34, "next_O_Å": 2.42, "between_those_O_Å": 3.15, "nearest_O's_metals": "Ga at 1.83 Å (4 O), Ga at 1.89 Å (5 O)", "its_metals": "Ga at 1.82 Å (3 O), Ga at 2.19 Å (4 O)", "Bader_charge_e": 0.15}], "imaginary_wavenumber_cm⁻¹": 1295}, "end": {"hydrogen_is": "a hydroxyl", "hydrogen": [{"nearest_O_Å": 0.971, "next_O_Å": 2.28, "between_those_O_Å": 2.76, "nearest_O's_metals": "Ga at 1.91 Å (4 O), Ga at 1.95 Å (5 O)", "Bader_charge_e": 0.61}], "trapped_electrons": {"of_the_highest_filled_level": "Ga with 3 O has 27% (and gains 0.78 e), Ga with 4 O has 17% (and gains 0.43 e)", "closest_of_those_metals": "Ga–Ga at 2.62 Å, against 3.29 in the perfect film"}}, "end_over_the_start_eV": {"r²SCAN": 0.75, "HSE06": 0.7, "DD-PBE0": 0.72, "HISS": 0.81, "HSE06, relaxed": 0.71}, "barrier_eV": {"r²SCAN": 1.77, "HSE06": 1.81, "DD-PBE0": 1.86, "HISS": 1.97, "HSE06, relaxed": 1.82}, "barrier's_range_across_methods": {"eV": 0.2, "percent_of_their_mean": 11}, "zero-point_change_eV": -0.06, "rates": {"100 °C": {"prefactor_THz": 220.0, "log10_of_the_rate_per_second": {"r²SCAN": -9.6, "HSE06": -10.1, "DD-PBE0": -10.8, "HISS": -12.2, "HSE06, relaxed": -10.2}, "range_in_decades": 2.6, "H's_rate_over_D's": 4.4}, "250 °C": {"prefactor_THz": 73.0, "log10_of_the_rate_per_second": {"r²SCAN": -3.2, "HSE06": -3.6, "DD-PBE0": -4.1, "HISS": -5.1, "HSE06, relaxed": -3.6}, "range_in_decades": 1.9, "H's_rate_over_D's": 2.3}, "400 °C": {"prefactor_THz": 49.0, "log10_of_the_rate_per_second": {"r²SCAN": 0.4, "HSE06": 0.1, "DD-PBE0": -0.3, "HISS": -1.0, "HSE06, relaxed": 0.1}, "range_in_decades": 1.5, "H's_rate_over_D's": 1.9}}}]}], "note_on_the_runs": "A run of rough relaxations has up to four, with the time of all and the steps of the longest.", "run_times": ["rough r²SCAN relaxations of a search, in our DFT code, 27 runs (174 atoms): 511 to 1,998 s each on 4 vCPUs (AMD EPYC, AMD EPYC 9755, Intel Xeon).", "rough r²SCAN bands, with their saddles and descents, in our DFT code, 21 runs (174 atoms): 430 to 6,467 s each on 4 vCPUs (AMD EPYC, Intel Xeon).", "rough r²SCAN bands, with their saddles and descents, in our DFT code, 18 runs (174 atoms): 14 to 87 s each on one H100.", "rough r²SCAN bands, with their saddles and descents, in our DFT code, 11 runs (174 atoms): 254 to 1,948 s each on 8 vCPUs (AMD EPYC, AMD EPYC 9755).", "rough r²SCAN relaxations of a search, in our DFT code, 3 runs (174 atoms): 29 to 37 s each on one H100.", "r²SCAN saddle search and single point, in our DFT code, 4 runs (174 atoms): 13 to 15 s each on one H100.", "single points in HSE06, DD-PBE0, HISS, with the search for lower states, in our DFT code, 6 runs (174 atoms): 38 to 39 s each on one H100.", "HSE06 saddle search and single point, in our DFT code, 3 runs (174 atoms): 27 to 28 s each on one H100.", "r²SCAN relaxation and single point, in our DFT code, 3 runs (174 atoms): 14 to 19 s each on one H100.", "HSE06 relaxation and single point, in our DFT code, 3 runs (174 atoms): 21 to 24 s each on one H100.", "the whole cell's rough r²SCAN force constants, by finite differences, in our DFT code, 4 runs (174 atoms): 173 to 201 s each on one H100.", "single point with r²SCAN, then the RPA, in our DFT code, 2 runs (174 atoms): 87 to 88 s each on one H100."]}